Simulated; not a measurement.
{"material": "Cmcm Sr₃Sn₂O₇(100) on I-4 ZnAl₂Se₄(100)", "family": "junctions of semiconductors and insulators", "design": {"substrate": "ZnAl2Se4", "film": "Sr3Sn2O7", "fit": 1}, "method": "One abrupt interface between two stoichiometric slabs in vacuum, at 0 K, with the film strained to the substrate. Indices are on the axes of each space group's standard setting. Each crystal was relaxed beforehand in r²SCAN+rVV10 in VASP. The learned potential PET-MAD ranked its faces and endings, and with D3 chose the arrangement, and but for magnetic metals and some other magnets set the film's thinning and inner displacements and each slab's far face, which DFT holds as they are. r²SCAN+rVV10 in our DFT code (PAW, 480 eV, dipole correction) relaxed up to 6 Å on each side of the interface, and the same atoms of each slab alone, for up to three pairs of endings. The values are those of the pair with the highest work of separation less the cost of its two cuts, which is the potential's less what the bare slabs gain in DFT. Band edges are those of the unstrained bulk crystals in HSE06, plus any spin–orbit shift from r²SCAN in VASP, lined up by the atoms' potentials in each slab's middle, and followed to the interface along any field there.", "check_against_measurements": {"summary": "The valence offsets were compared with published measurements on 103 pairs, whatever face was measured, and the conduction offsets on 40, many of them derived from measured gaps. They were 0.91 and 0.93 eV off (root mean square). Half of the valence offsets were within 0.38 eV, but 19 missed by over 1 eV, and the worst by 3.9 eV. Sorted afterwards, those with a face that is said to be made neutral by a partly filled plane, or with a warning of a field, did no better than predicting no change, and those with a gap of over 6 eV were about 1.2 eV off. The work and the dipole are unchecked. About a fifth of the library was added after this comparison: most of its magnets, ordered alloys and semimetals, every crystal of over 24 atoms, and those with Pr, Nd or a noble gas.", "properties": {"valence offset": {"bar": "missed, with a mean error in a change of 0.92 eV, against a bar of 0.35 and 1.76 for predicting no change", "least_change_taken_as_resolved": "0.95 eV"}, "conduction offset": {"bar": "missed, with a mean error in a change of 0.70 eV, against a bar of 0.35 and 1.42 for predicting no change", "least_change_taken_as_resolved": "0.95 eV"}}}, "known_limit": "Our DFT code often warns that a k-mesh, which is shifted off Γ, lacks the crystal's symmetry. For 107 bulk crystals with that warning, the HSE06 gaps were within 0.1 eV of VASP's. Its effect on the slabs is untested.", "warnings": ["Nothing tests how far the two crystals would react in time, or whether this interface could be grown. Other faces, endings or oxygen contents can give very different values."], "caution": "Some of these results are doubtful; see the notes after them.", "substrate": {"formula": "ZnAl2Se4", "space_group": "I-4", "lattice_lengths_A": [5.543, 5.543, 10.852], "face": "(100)", "cells_in_the_ending": 1, "outer_planes_before_relaxing": "Se₂, ZnAl₂ at 1.5 Å, Se₄ at 2.8 Å (the cut goes through a plane of Se₄, and leaves it partly filled, with Se₂)", "on_the_relaxed_bare_face": "each element's outermost atom lies at a depth of 0.0 Å for Se, 1.3 Å for Al and 1.8 Å for Zn", "hse06_gap_eV": 3.23, "r2scan_rvv10_gap_without_spin_orbit_coupling_eV": 2.89, "spin_orbit_coupling_included": true, "bare_ionisation_energy_eV": 7.28, "bare_electron_affinity_eV": 4.05}, "film": {"formula": "Sr3Sn2O7", "space_group": "Cmcm", "lattice_lengths_A": [20.533, 5.791, 5.709], "face": "(100)", "cells_in_the_ending": 1, "outer_planes_before_relaxing": "Sr₂O₂, Sn₂O₂ at 1.9 Å, O₂ at 2.3 Å", "on_the_relaxed_bare_face": "each element's outermost atom lies at a depth of 0.0 Å for O, 0.1 Å for Sr and 2.1 Å for Sn", "note": "The lattice lengths are the unstrained crystal's, and the bare levels the strained film's.", "hse06_gap_eV": 4.13, "r2scan_rvv10_gap_without_spin_orbit_coupling_eV": 3.16, "spin_orbit_coupling_included": true, "bare_ionisation_energy_eV": 4.97, "bare_electron_affinity_eV": 0.84}, "fit": "2 cells of Sr₃Sn₂O₇(100) on 1 of ZnAl₂Se₄(100), with [010] along [010], in 60.2 Å² and 145 atoms; the film is strained by −4.3% and −5.0% in the plane and +4.2% along its normal", "values": {"valence_offset_eV": 1.91, "conduction_offset_eV": 2.81, "work_of_separation_J_per_m2": 0.27, "shortest_distance_across_A": 3.11, "interface_dipole_eV": -0.39, "alignment": "staggered (type II), with the lower conduction edge in ZnAl₂Se₄ and the higher valence edge in Sr₃Sn₂O₇"}, "standard_errors": {}, "definitions": {"valence_offset_eV": "The film's valence edge less the substrate's.", "conduction_offset_eV": "The film's conduction edge less the substrate's.", "work_of_separation_J_per_m2": "The energy to part the interface into two relaxed slabs, with the film still strained.", "shortest_distance_across_A": "The shortest distance between an atom of the substrate and one of the film.", "interface_dipole_eV": "How far joining raises the film's levels against the substrate's, from where a common vacuum level puts them."}, "search": ["the learned potential PET-MAD, with D3's dispersion, relaxed 32 placings, and has a work of separation of 0.43 J/m² for this one", "ZnAl₂Se₄ ends, before relaxing and in one cell of its face, in Se₂, ZnAl₂ at 1.5 Å, Se₄ at 2.8 Å (the cut goes through a plane of Se₄, and leaves it partly filled, with Se₂)", "Sr₃Sn₂O₇ ends, before relaxing and in one cell of its face, in Sr₂O₂, Sn₂O₂ at 1.9 Å, O₂ at 2.3 Å"], "other_endings": [], "bonding": "shortest distance across 3.11 Å (O–Se, the film's atom first); contacts within 1.17 times their covalent radii and 0.7 Å of both atoms' shortest: Sr–Se 6.6 per nm² at 3.35–3.42 Å", "structure": {"cell_A": [[5.543, 0.0, 0.0], [0.0, 10.852, 0.0], [0.0, 0.0, 56.0]], "symbols": "Se Se Zn Al Al Se Se Se Se Zn Al Al Se Se Se Se Zn Al Al Se Se Se Se Zn Al Al Se Se Se Se Zn Al Al Se Se Se Se Zn Al Al Se Se Se Se Zn Al Al Se Se O O Sr Sr O O Sn Sn O O Sr Sr O O O O Sn Sn O O Sr Sr O O O O Sr Sr O O Sn Sn O O Sr Sr O O O O Sn Sn O O Sr Sr O O O O Sr Sr O O Sn Sn O O Sr Sr O O O O Sn Sn O O Sr Sr O O O O Sr Sr O O Sn Sn O O Sr Sr O O O O Sn Sn O O Sr Sr O O", "substrate_atoms": 49, "positions_from_the_learned_potential_A": [[1.46, 1.28, 7.25], [4.11, 4.14, 7.36], [0.35, 0.46, 9.08], [5.17, 4.98, 9.18], [2.74, 2.65, 8.59], [4.13, 6.88, 10.14], [1.45, 9.42, 10.19], [1.42, 3.95, 10.26], [4.1, 1.47, 10.29], [2.76, 5.45, 11.64], [2.79, 10.84, 11.61], [0.01, 8.15, 11.62], [1.37, 1.41, 12.94], [4.23, 3.99, 12.99], [4.08, 9.42, 13.02], [1.4, 6.86, 13.08], [0.0, 0.0, 14.39], [5.54, 5.43, 14.39], [2.77, 2.71, 14.39], [4.14, 6.86, 15.7], [1.46, 9.42, 15.76], [1.31, 3.99, 15.8], [4.17, 1.43, 15.85], [2.77, 5.43, 17.16], [2.77, 0.0, 17.16], [0.0, 8.14, 17.16], [1.37, 1.43, 18.48], [4.23, 3.99, 18.53], [4.08, 9.42, 18.57], [1.4, 6.86, 18.62], [0.0, 0.0, 19.94], [0.0, 5.43, 19.94], [2.77, 2.71, 19.94], [4.15, 6.89, 21.25], [1.45, 9.4, 21.31], [1.31, 4.01, 21.36], [4.17, 1.41, 21.41], [2.76, 5.49, 22.64], [2.77, 10.82, 22.69], [5.53, 8.15, 22.71], [1.45, 1.45, 24.03], [4.11, 3.98, 24.05], [4.06, 9.39, 24.16], [1.42, 6.91, 24.22], [5.22, 0.39, 25.19], [0.35, 5.01, 25.1], [2.81, 2.65, 25.66], [1.4, 4.1, 26.91], [4.12, 1.3, 27.02], [2.76, 0.24, 48.75], [5.22, 2.95, 48.75], [5.32, 0.14, 48.65], [2.66, 2.85, 48.65], [0.86, 1.21, 46.78], [1.58, 9.35, 46.78], [2.59, 0.21, 46.67], [5.39, 2.93, 46.67], [3.66, 1.9, 46.49], [4.32, 10.04, 46.49], [2.62, 3.0, 44.55], [5.36, 0.29, 44.55], [0.12, 2.94, 44.57], [2.32, 0.22, 44.57], [3.99, 1.6, 42.81], [3.98, 9.74, 42.81], [5.38, 2.97, 42.48], [2.6, 0.25, 42.48], [1.22, 1.61, 42.17], [1.21, 9.75, 42.17], [2.61, 2.97, 40.5], [5.37, 0.26, 40.5], [5.1, 2.96, 40.38], [2.88, 0.25, 40.37], [0.11, 0.26, 38.06], [2.33, 2.96, 38.05], [2.6, 0.25, 37.93], [5.38, 2.96, 37.93], [3.98, 1.6, 36.26], [4.0, 9.74, 36.26], [5.37, 0.25, 35.95], [2.61, 2.97, 35.95], [1.21, 1.62, 35.62], [1.23, 9.76, 35.62], [5.4, 3.01, 33.85], [2.58, 0.3, 33.86], [2.9, 2.94, 33.87], [5.08, 0.22, 33.88], [0.91, 1.88, 31.98], [1.53, 10.01, 31.98], [2.62, 2.92, 31.76], [5.36, 0.21, 31.77], [3.63, 1.2, 31.64], [4.35, 9.34, 31.67], [5.43, 2.83, 29.72], [2.54, 0.14, 29.74], [2.43, 2.96, 29.71], [0.02, 0.2, 29.72], [2.76, 5.67, 48.75], [5.22, 8.38, 48.75], [5.32, 5.57, 48.65], [2.66, 8.28, 48.65], [0.86, 6.63, 46.78], [1.58, 3.92, 46.78], [2.59, 5.64, 46.67], [5.39, 8.35, 46.67], [3.66, 7.33, 46.49], [4.32, 4.62, 46.49], [2.62, 8.42, 44.55], [5.36, 5.71, 44.55], [0.12, 8.36, 44.57], [2.32, 5.65, 44.57], [3.99, 7.03, 42.81], [3.98, 4.32, 42.81], [5.38, 8.39, 42.48], [2.6, 5.68, 42.48], [1.22, 7.04, 42.17], [1.21, 4.33, 42.17], [2.61, 8.39, 40.5], [5.37, 5.68, 40.5], [5.1, 8.39, 40.38], [2.88, 5.68, 40.37], [0.11, 5.68, 38.06], [2.33, 8.39, 38.05], [2.6, 5.68, 37.93], [5.38, 8.39, 37.93], [3.98, 7.03, 36.26], [4.0, 4.31, 36.26], [5.37, 5.68, 35.95], [2.61, 8.39, 35.95], [1.21, 7.04, 35.62], [1.23, 4.33, 35.62], [5.4, 8.43, 33.86], [2.58, 5.72, 33.86], [2.9, 8.36, 33.88], [5.08, 5.64, 33.87], [0.9, 7.31, 31.96], [1.54, 4.6, 31.97], [2.62, 8.35, 31.76], [5.36, 5.63, 31.75], [3.62, 6.62, 31.66], [4.36, 3.91, 31.64], [5.44, 8.3, 29.77], [2.54, 5.57, 29.75], [2.45, 8.37, 29.69], [5.52, 5.69, 29.69]], "relaxed_positions_A": [[1.46, 1.28, 7.25], [4.11, 4.14, 7.36], [0.35, 0.46, 9.08], [5.17, 4.98, 9.18], [2.74, 2.65, 8.59], [4.13, 6.88, 10.14], [1.45, 9.42, 10.19], [1.42, 3.95, 10.26], [4.1, 1.47, 10.29], [2.76, 5.45, 11.64], [2.79, 10.84, 11.61], [0.01, 8.15, 11.62], [1.37, 1.41, 12.94], [4.23, 3.99, 12.99], [4.08, 9.42, 13.02], [1.4, 6.86, 13.08], [0.0, 0.0, 14.39], [5.54, 5.43, 14.39], [2.77, 2.71, 14.39], [4.14, 6.86, 15.7], [1.46, 9.42, 15.76], [1.31, 3.99, 15.8], [4.17, 1.43, 15.85], [2.77, 5.43, 17.16], [2.77, 0.0, 17.16], [0.0, 8.14, 17.16], [1.37, 1.43, 18.48], [4.23, 3.99, 18.53], [4.08, 9.42, 18.57], [1.4, 6.86, 18.62], [0.0, 0.0, 19.94], [0.0, 5.43, 19.94], [2.77, 2.71, 19.94], [4.14, 6.89, 21.23], [1.45, 9.41, 21.29], [1.31, 4.01, 21.35], [4.17, 1.42, 21.39], [2.78, 5.49, 22.68], [2.75, 10.83, 22.71], [5.53, 8.16, 22.71], [1.45, 1.48, 24.01], [4.1, 3.98, 24.06], [4.07, 9.41, 24.14], [1.4, 6.9, 24.21], [5.22, 0.44, 25.21], [0.36, 4.99, 25.14], [2.8, 2.66, 25.71], [1.4, 4.1, 26.97], [4.11, 1.3, 27.05], [2.76, 0.23, 48.74], [5.23, 2.95, 48.74], [5.33, 0.13, 48.64], [2.67, 2.84, 48.64], [0.86, 1.2, 46.77], [1.59, 9.34, 46.77], [2.59, 0.2, 46.66], [5.4, 2.92, 46.66], [3.67, 1.89, 46.48], [4.32, 10.03, 46.48], [2.63, 2.99, 44.54], [5.36, 0.28, 44.54], [0.12, 2.93, 44.56], [2.32, 0.21, 44.56], [4.0, 1.6, 42.8], [3.99, 9.73, 42.8], [5.38, 2.96, 42.47], [2.61, 0.24, 42.47], [1.23, 1.61, 42.16], [1.22, 9.74, 42.16], [2.61, 2.96, 40.5], [5.37, 0.25, 40.5], [5.1, 2.95, 40.37], [2.89, 0.24, 40.37], [0.11, 0.25, 38.05], [2.33, 2.95, 38.05], [2.6, 0.24, 37.92], [5.38, 2.95, 37.92], [3.99, 1.59, 36.25], [4.0, 9.73, 36.25], [5.38, 0.24, 35.94], [2.61, 2.96, 35.94], [1.22, 1.61, 35.61], [1.23, 9.75, 35.61], [5.4, 2.99, 33.86], [2.59, 0.28, 33.87], [2.9, 2.93, 33.85], [5.09, 0.22, 33.85], [0.9, 1.89, 31.92], [1.54, 10.02, 31.95], [2.62, 2.92, 31.74], [5.37, 0.2, 31.76], [3.64, 1.21, 31.61], [4.35, 9.34, 31.65], [5.42, 2.82, 29.75], [2.55, 0.11, 29.76], [2.45, 2.96, 29.66], [0.02, 0.19, 29.69], [2.76, 5.66, 48.74], [5.23, 8.37, 48.74], [5.33, 5.56, 48.64], [2.67, 8.27, 48.64], [0.86, 6.62, 46.77], [1.59, 3.91, 46.77], [2.59, 5.63, 46.66], [5.4, 8.34, 46.66], [3.67, 7.32, 46.48], [4.32, 4.61, 46.48], [2.63, 8.42, 44.54], [5.36, 5.7, 44.54], [0.12, 8.35, 44.56], [2.32, 5.64, 44.56], [4.0, 7.02, 42.8], [3.99, 4.31, 42.8], [5.38, 8.38, 42.47], [2.61, 5.67, 42.47], [1.23, 7.03, 42.16], [1.22, 4.32, 42.16], [2.61, 8.38, 40.5], [5.37, 5.67, 40.5], [5.1, 8.38, 40.37], [2.89, 5.67, 40.37], [0.11, 5.67, 38.05], [2.33, 8.38, 38.05], [2.6, 5.67, 37.92], [5.38, 8.38, 37.92], [3.99, 7.02, 36.25], [4.0, 4.31, 36.25], [5.38, 5.67, 35.94], [2.61, 8.38, 35.94], [1.22, 7.03, 35.61], [1.23, 4.32, 35.61], [5.4, 8.42, 33.87], [2.59, 5.7, 33.87], [2.9, 8.35, 33.86], [5.1, 5.63, 33.85], [0.9, 7.31, 31.93], [1.55, 4.61, 31.92], [2.63, 8.35, 31.76], [5.36, 5.63, 31.75], [3.63, 6.63, 31.65], [4.36, 3.91, 31.62], [5.44, 8.28, 29.78], [2.56, 5.58, 29.78], [2.46, 8.37, 29.68], [5.52, 5.69, 29.66]], "largest_force_eV_per_A": 0.074}, "notes_on_the_results": {"warnings": ["ZnAl₂Se₄'s bare levels, and so the dipole, are those of its partly filled plane, and may be far from a real surface's. So may the line-up, where the crystals hardly bond.", "In the slab of Sr₃Sn₂O₇, the elements' potentials have shifted from the bulk's by amounts that differ by 0.34 eV, and their mean places its edges."]}, "run_times": ["structure search with the learned potential PET-MAD and D3 (145 atoms): 449 s on 16 vCPUs (AMD EPYC).", "r²SCAN+rVV10 potentials and edges of a bulk crystal in our DFT code, 2 runs (7 to 24 atoms): 7 to 11 s each on 16 vCPUs (AMD EPYC).", "HSE06 band edges of a bulk crystal in our DFT code (7 atoms): 12 s on 16 vCPUs (AMD EPYC).", "HSE06 band edges of a bulk crystal in our DFT code (24 atoms): 8 s on 60 vCPUs (AMD EPYC).", "r²SCAN+rVV10 relaxation of a slab in our DFT code, 3 runs (49 to 145 atoms): 32 to 918 s each on 16 vCPUs (AMD EPYC).", "r²SCAN+rVV10 single point of a slab in our DFT code, 3 runs (49 to 145 atoms): 20 to 334 s each on 16 vCPUs (AMD EPYC)."]}